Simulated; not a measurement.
{"formula": "PdRe2O8", "space_group": "P-3", "property": "Bader charges", "method": {"name": "r²SCAN+rVV10, with Bader's analysis of the density", "program": "our DFT code", "known_error": "In our tests on over 100 crystals, our DFT code's and VASP's mean charges of an element differed by 0.01 e in the median, and by about 0.3 e at most, in perchlorates, where our DFT code's match a calculation with all the electrons."}, "notes": ["Sites are numbered by element in the order of the structure's list, and are given only where an element's atoms differ by 0.05 e or more.", "A Bader charge is not an oxidation state: in a salt it's usually smaller, and in an alloy it also counts how the atoms share the space.", "Our own script averages the atoms' charges, and gives any maximum of the density on a bond between two like atoms of a non-metal or metalloid to those atoms.", "The values leave out spin–orbit coupling.", "The remaining notes are on the crystal's structure and ground state.", "Without a U, the gap in r²SCAN+rVV10 of a compound with moments on an open d shell can be several times too narrow.", "r²SCAN+rVV10 can choose the wrong magnetic order, or give one to a crystal that really has none."], "caution": "The crystal's structure or ground state is in some doubt; see the notes after the results.", "structure": {"cell": {"a": 5.338, "c": 7.121}, "sites": [["Pd", "1a", 0, 0, 0], ["Re", "2d", "1/3", "2/3", 0.2608], ["O", "2d", "1/3", "2/3", 0.4998], ["O", "6g", 0.0433, 0.344, 0.1791]], "relaxed_in": "r²SCAN+rVV10", "starting_structure": "a guess, made by putting other elements into another crystal's structure, and relaxing or resizing it with learned potentials"}, "values": {"mean_charges_e": {"Pd": 1.31, "Re": 2.93, "O": -0.9}, "charges_of_unlike_sites_e": {"O1": -0.83, "O2": -0.92}, "mean_basin_volumes_Å3": {"Pd": 13.7, "Re": 12.0, "O": 16.4}}, "ground_state": {"method": "r²SCAN+rVV10", "program": "our DFT code", "energy_above_hull_meV_per_atom": 19, "magnetic_order": "ferromagnetic", "kind_of_order_is_decided_in_this_method": false}, "notes_on_the_results": {"notes": ["The basins leave out 4% of the cell, where the density is under 0.001 electrons per bohr³.", "The remaining notes are on the crystal's structure and ground state.", "The magnetic order is undecided, since the lowest states are too close to rank with confidence.", "The gap depends on the order: in r²SCAN+rVV10 and on the same k-points, another state, with opposed spins and no net moment, has a gap that is 0.06 eV wider."]}, "run_times": {"this_property": ["Our DFT code, r²SCAN+rVV10 single point with Bader charges (11 atoms, 294 k-points, spin-polarised): 23 s on 16 vCPUs (Intel Xeon)."]}}